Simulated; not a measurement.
{"material": "F-43m InP(110) on C2/m Al₂O₃(100)", "family": "junctions of semiconductors and insulators", "design": {"substrate": "Al2O3 C2/m", "film": "InP", "fit": 1}, "method": "One abrupt interface between two stoichiometric slabs in vacuum, at 0 K, with the film strained to the substrate. Indices are on the axes of each space group's standard setting. Each crystal was relaxed beforehand in r²SCAN+rVV10 in VASP. The learned potential PET-MAD ranked its faces and endings, and with D3 chose the arrangement, and but for magnetic metals and some other magnets set the film's thinning and inner displacements and each slab's far face, which DFT holds as they are. r²SCAN+rVV10 in our DFT code (PAW, 480 eV, dipole correction) relaxed up to 6 Å on each side of the interface, and the same atoms of each slab alone, for up to three pairs of endings. The values are those of the pair with the highest work of separation less the cost of its two cuts, which is the potential's less what the bare slabs gain in DFT. Band edges are those of the unstrained bulk crystals in HSE06, plus any spin–orbit shift from r²SCAN in VASP, lined up by the atoms' potentials in each slab's middle, and followed to the interface along any field there.", "check_against_measurements": {"summary": "The valence offsets were compared with published measurements on 103 pairs, whatever face was measured, and the conduction offsets on 40, many of them derived from measured gaps. They were 0.91 and 0.93 eV off (root mean square). Half of the valence offsets were within 0.38 eV, but 19 missed by over 1 eV, and the worst by 3.9 eV. Sorted afterwards, those with a face that is said to be made neutral by a partly filled plane, or with a warning of a field, did no better than predicting no change, and those with a gap of over 6 eV were about 1.2 eV off. The work and the dipole are unchecked. About a fifth of the library was added after this comparison: most of its magnets, ordered alloys and semimetals, every crystal of over 24 atoms, and those with Pr, Nd or a noble gas.", "properties": {"valence offset": {"bar": "missed, with a mean error in a change of 0.92 eV, against a bar of 0.35 and 1.76 for predicting no change", "least_change_taken_as_resolved": "0.95 eV"}, "conduction offset": {"bar": "missed, with a mean error in a change of 0.70 eV, against a bar of 0.35 and 1.42 for predicting no change", "least_change_taken_as_resolved": "0.95 eV"}}}, "known_limit": "Our DFT code often warns that a k-mesh, which is shifted off Γ, lacks the crystal's symmetry. For 107 bulk crystals with that warning, the HSE06 gaps were within 0.1 eV of VASP's. Its effect on the slabs is untested.", "warnings": ["Nothing tests how far the two crystals would react in time, or whether this interface could be grown. Other faces, endings or oxygen contents can give very different values."], "substrate": {"formula": "Al2O3", "space_group": "C2/m", "lattice_lengths_A": [11.754, 2.903, 5.61], "face": "(100)", "cells_in_the_ending": 1, "outer_planes_before_relaxing": "AlO₂, Al at 0.9 Å, O₂ at 2.0 Å", "on_the_relaxed_bare_face": "each element's outermost atom lies at a depth of 0.0 Å for O and 0.3 Å for Al", "hse06_gap_eV": 6.64, "r2scan_rvv10_gap_without_spin_orbit_coupling_eV": 5.57, "spin_orbit_coupling_included": false, "bare_ionisation_energy_eV": 7.94, "bare_electron_affinity_eV": 1.3}, "film": {"formula": "InP", "space_group": "F-43m", "lattice_lengths_A": [5.886, 5.886, 5.886], "face": "(110)", "cells_in_the_ending": 1, "outer_planes_before_relaxing": "InP, InP at 2.1 Å", "on_the_relaxed_bare_face": "each element's outermost atom lies at a depth of 0.0 Å for P and 0.6 Å for In", "note": "The lattice lengths are the unstrained crystal's, and the bare levels the strained film's.", "hse06_gap_eV": 1.38, "r2scan_rvv10_gap_without_spin_orbit_coupling_eV": 1.06, "spin_orbit_coupling_included": true, "bare_ionisation_energy_eV": 5.61, "bare_electron_affinity_eV": 4.23}, "fit": "2 cells of InP(110) on 3 of Al₂O₃(100), with [001] along [001], in 48.9 Å² and 164 atoms; the film is strained by +4.6% and −4.7% in the plane and +0.6% along its normal", "values": {"valence_offset_eV": 2.29, "conduction_offset_eV": -2.96, "work_of_separation_J_per_m2": 0.34, "shortest_distance_across_A": 2.74, "interface_dipole_eV": -0.04, "alignment": "straddling (type I), with the lower conduction edge in InP and the higher valence edge in InP"}, "standard_errors": {}, "definitions": {"valence_offset_eV": "The film's valence edge less the substrate's.", "conduction_offset_eV": "The film's conduction edge less the substrate's.", "work_of_separation_J_per_m2": "The energy to part the interface into two relaxed slabs, with the film still strained.", "shortest_distance_across_A": "The shortest distance between an atom of the substrate and one of the film.", "interface_dipole_eV": "How far joining raises the film's levels against the substrate's, from where a common vacuum level puts them."}, "search": ["the learned potential PET-MAD, with D3's dispersion, relaxed 32 placings, and has a work of separation of 0.35 J/m² for this one", "Al₂O₃ ends, before relaxing and in one cell of its face, in AlO₂, Al at 0.9 Å, O₂ at 2.0 Å", "InP ends, before relaxing and in one cell of its face, in InP, InP at 2.1 Å"], "other_endings": [], "bonding": "shortest distance across 2.74 Å (In–O, the film's atom first); contacts within 1.17 times their covalent radii and 0.7 Å of both atoms' shortest: none", "structure": {"cell_A": [[0.0, 5.61, 0.0], [-8.709, 0.0, 0.0], [0.0, 0.0, 60.48]], "symbols": "O O Al Al O O Al Al O O O O Al Al O O Al Al O O O O Al Al O O Al Al O O O O Al Al O O Al Al O O O O Al Al O O Al Al O O O O Al Al O O Al Al O O O O Al Al O O Al Al O O O O Al Al O O Al Al O O O O Al Al O O Al Al O O O O Al Al O O Al Al O O O O Al Al O O Al Al O O O O Al Al O O Al Al O O In P In P In P In P In P In P In P In P In P In P In P In P In P In P In P In P In P In P In P In P In P In P", "substrate_atoms": 120, "positions_from_the_learned_potential_A": [[-4.35, 1.14, 7.84], [-4.35, 4.31, 7.86], [-5.81, 5.53, 8.1], [-4.35, 2.72, 8.68], [-5.81, 2.7, 9.69], [-5.8, 5.56, 9.92], [-4.35, 5.52, 10.88], [-5.8, 2.8, 11.57], [-4.35, 3.97, 11.67], [-4.35, 1.45, 11.77], [-5.81, 2.64, 13.52], [-2.9, 0.11, 13.65], [-4.35, 1.28, 13.69], [-5.81, 4.16, 14.46], [-4.35, 4.11, 15.44], [-4.35, 1.41, 15.55], [-5.81, 1.36, 16.53], [-4.35, 4.23, 17.3], [-5.81, 5.41, 17.34], [-2.9, 2.88, 17.47], [-4.35, 4.06, 19.22], [-4.35, 1.53, 19.35], [-5.81, 2.71, 19.39], [-4.35, 5.59, 20.16], [-5.81, 5.54, 21.14], [-5.81, 2.83, 21.25], [-4.35, 2.78, 22.23], [-5.81, 0.05, 23.0], [-4.35, 1.23, 23.04], [-4.35, 4.31, 23.17], [-5.82, 5.48, 24.92], [-2.88, 2.97, 25.03], [-4.35, 4.13, 25.08], [-5.84, 1.41, 25.82], [-4.35, 1.39, 26.73], [-4.35, 4.25, 26.92], [-2.91, 4.23, 27.93], [-4.35, 1.44, 28.51], [-2.94, 2.67, 28.75], [-2.96, 0.18, 28.78], [-1.45, 1.14, 7.84], [-1.45, 4.31, 7.86], [-2.9, 5.53, 8.1], [-1.45, 2.72, 8.68], [-2.9, 2.7, 9.69], [-2.9, 5.56, 9.92], [-1.45, 5.52, 10.88], [-2.9, 2.8, 11.57], [-1.45, 3.97, 11.67], [-1.45, 1.45, 11.77], [-2.9, 2.64, 13.52], [-0.0, 0.11, 13.65], [-1.45, 1.28, 13.69], [-2.9, 4.16, 14.46], [-1.45, 4.11, 15.44], [-1.45, 1.41, 15.55], [-2.9, 1.36, 16.53], [-1.45, 4.23, 17.3], [-2.9, 5.41, 17.34], [-0.0, 2.88, 17.47], [-1.45, 4.06, 19.22], [-1.45, 1.53, 19.35], [-2.9, 2.71, 19.39], [-1.45, 5.59, 20.16], [-2.9, 5.54, 21.14], [-2.9, 2.83, 21.25], [-1.45, 2.78, 22.23], [-2.9, 0.05, 23.0], [-1.45, 1.23, 23.04], [-1.45, 4.31, 23.17], [-2.88, 5.48, 24.92], [-8.71, 2.95, 25.05], [-1.44, 4.14, 25.1], [-2.87, 1.41, 25.82], [-1.44, 1.36, 26.86], [-1.42, 4.24, 27.0], [-8.71, 4.18, 28.03], [-1.51, 1.44, 28.73], [-8.71, 2.6, 28.88], [-0.0, 0.07, 29.06], [-7.26, 1.14, 7.84], [-7.26, 4.31, 7.86], [-8.71, 5.53, 8.1], [-7.26, 2.72, 8.68], [-8.71, 2.7, 9.69], [-8.71, 5.56, 9.92], [-7.26, 5.52, 10.88], [-8.71, 2.8, 11.57], [-7.26, 3.97, 11.67], [-7.26, 1.45, 11.77], [-8.71, 2.64, 13.52], [-5.81, 0.11, 13.65], [-7.26, 1.28, 13.69], [0.0, 4.16, 14.46], [-7.26, 4.11, 15.44], [-7.26, 1.41, 15.55], [0.0, 1.36, 16.53], [-7.26, 4.23, 17.3], [0.0, 5.41, 17.34], [-5.81, 2.88, 17.47], [-7.26, 4.06, 19.22], [-7.26, 1.53, 19.35], [0.0, 2.71, 19.39], [-7.26, 5.59, 20.16], [0.0, 5.54, 21.14], [0.0, 2.83, 21.25], [-7.26, 2.78, 22.23], [0.0, 0.05, 23.0], [-7.26, 1.23, 23.04], [-7.26, 4.31, 23.17], [-8.71, 5.49, 24.93], [-5.83, 2.97, 25.03], [-7.27, 4.14, 25.1], [-8.7, 1.41, 25.87], [-7.26, 1.36, 26.86], [-7.28, 4.24, 27.0], [-5.79, 4.23, 27.93], [-7.19, 1.44, 28.74], [-5.76, 2.67, 28.76], [-5.74, 0.18, 28.79], [-4.4, 0.13, 52.02], [-6.57, 1.3, 52.64], [-6.57, 2.53, 50.39], [-4.39, 3.9, 50.3], [-4.39, 5.34, 48.19], [-6.57, 1.12, 48.24], [-6.57, 2.53, 46.12], [-4.39, 3.89, 46.12], [-4.39, 5.33, 44.02], [-6.57, 1.09, 44.02], [-6.57, 2.53, 41.93], [-4.39, 3.89, 41.93], [-4.39, 5.33, 39.84], [-6.57, 1.09, 39.84], [-6.57, 2.53, 37.74], [-4.39, 3.89, 37.74], [-4.39, 5.33, 35.65], [-6.56, 1.09, 35.65], [-6.61, 2.53, 33.54], [-4.38, 3.84, 33.56], [-4.38, 0.04, 31.81], [-6.59, 1.2, 31.39], [-0.04, 0.13, 52.02], [-2.22, 1.3, 52.64], [-2.21, 2.53, 50.39], [-0.04, 3.9, 50.3], [-0.04, 5.34, 48.19], [-2.21, 1.12, 48.24], [-2.21, 2.53, 46.12], [-0.04, 3.89, 46.12], [-0.04, 5.33, 44.02], [-2.21, 1.09, 44.02], [-2.21, 2.53, 41.93], [-0.04, 3.89, 41.93], [-0.04, 5.33, 39.84], [-2.21, 1.09, 39.84], [-2.21, 2.53, 37.74], [-0.04, 3.89, 37.74], [-0.03, 5.34, 35.64], [-2.21, 1.09, 35.65], [-2.16, 2.52, 33.54], [-0.03, 3.91, 33.51], [-0.02, 5.51, 31.5], [-2.17, 1.2, 31.39]], "relaxed_positions_A": [[-4.35, 1.14, 7.84], [-4.35, 4.31, 7.86], [-5.81, 5.53, 8.1], [-4.35, 2.72, 8.68], [-5.81, 2.7, 9.69], [-5.8, 5.56, 9.92], [-4.35, 5.52, 10.88], [-5.8, 2.8, 11.57], [-4.35, 3.97, 11.67], [-4.35, 1.45, 11.77], [-5.81, 2.64, 13.52], [-2.9, 0.11, 13.65], [-4.35, 1.28, 13.69], [-5.81, 4.16, 14.46], [-4.35, 4.11, 15.44], [-4.35, 1.41, 15.55], [-5.81, 1.36, 16.53], [-4.35, 4.23, 17.3], [-5.81, 5.41, 17.34], [-2.9, 2.88, 17.47], [-4.35, 4.06, 19.22], [-4.35, 1.53, 19.35], [-5.81, 2.71, 19.39], [-4.35, 5.59, 20.16], [-5.81, 5.54, 21.14], [-5.81, 2.83, 21.25], [-4.35, 2.78, 22.23], [-5.81, 0.05, 23.0], [-4.35, 1.23, 23.04], [-4.35, 4.31, 23.17], [-5.82, 5.48, 24.92], [-2.89, 2.97, 25.04], [-4.35, 4.13, 25.09], [-5.83, 1.41, 25.82], [-4.35, 1.38, 26.74], [-4.36, 4.25, 26.94], [-2.91, 4.23, 27.94], [-4.35, 1.43, 28.53], [-2.94, 2.66, 28.76], [-2.95, 0.18, 28.8], [-1.45, 1.14, 7.84], [-1.45, 4.31, 7.86], [-2.9, 5.53, 8.1], [-1.45, 2.72, 8.68], [-2.9, 2.7, 9.69], [-2.9, 5.56, 9.92], [-1.45, 5.52, 10.88], [-2.9, 2.8, 11.57], [-1.45, 3.97, 11.67], [-1.45, 1.45, 11.77], [-2.9, 2.64, 13.52], [0.0, 0.11, 13.65], [-1.45, 1.28, 13.69], [-2.9, 4.16, 14.46], [-1.45, 4.11, 15.44], [-1.45, 1.41, 15.55], [-2.9, 1.36, 16.53], [-1.45, 4.23, 17.3], [-2.9, 5.41, 17.34], [0.0, 2.88, 17.47], [-1.45, 4.06, 19.22], [-1.45, 1.53, 19.35], [-2.9, 2.71, 19.39], [-1.45, 5.59, 20.16], [-2.9, 5.54, 21.14], [-2.9, 2.83, 21.25], [-1.45, 2.78, 22.23], [-2.9, 0.05, 23.0], [-1.45, 1.23, 23.04], [-1.45, 4.31, 23.17], [-2.89, 5.48, 24.92], [-8.71, 2.96, 25.06], [-1.44, 4.14, 25.11], [-2.88, 1.41, 25.82], [-1.45, 1.37, 26.85], [-1.43, 4.24, 27.0], [-8.71, 4.2, 28.03], [-1.49, 1.43, 28.71], [-8.71, 2.62, 28.87], [-0.0, 0.12, 29.0], [-7.26, 1.14, 7.84], [-7.26, 4.31, 7.86], [-8.71, 5.53, 8.1], [-7.26, 2.72, 8.68], [-8.71, 2.7, 9.69], [-8.71, 5.56, 9.92], [-7.26, 5.52, 10.88], [-8.71, 2.8, 11.57], [-7.26, 3.97, 11.67], [-7.26, 1.45, 11.77], [-8.71, 2.64, 13.52], [-5.81, 0.11, 13.65], [-7.26, 1.28, 13.69], [0.0, 4.16, 14.46], [-7.26, 4.11, 15.44], [-7.26, 1.41, 15.55], [0.0, 1.36, 16.53], [-7.26, 4.23, 17.3], [0.0, 5.41, 17.34], [-5.81, 2.88, 17.47], [-7.26, 4.06, 19.22], [-7.26, 1.53, 19.35], [0.0, 2.71, 19.39], [-7.26, 5.59, 20.16], [0.0, 5.54, 21.14], [0.0, 2.83, 21.25], [-7.26, 2.78, 22.23], [0.0, 0.05, 23.0], [-7.26, 1.23, 23.04], [-7.26, 4.31, 23.17], [-8.71, 5.49, 24.93], [-5.82, 2.97, 25.04], [-7.27, 4.14, 25.11], [-8.71, 1.41, 25.87], [-7.26, 1.37, 26.85], [-7.28, 4.24, 27.0], [-5.8, 4.23, 27.94], [-7.22, 1.43, 28.72], [-5.77, 2.66, 28.76], [-5.76, 0.17, 28.8], [-4.39, 0.1, 52.12], [-6.56, 1.27, 52.74], [-6.56, 2.51, 50.48], [-4.38, 3.87, 50.4], [-4.38, 5.32, 48.28], [-6.56, 1.09, 48.33], [-6.56, 2.5, 46.21], [-4.38, 3.87, 46.21], [-4.38, 5.31, 44.12], [-6.56, 1.06, 44.12], [-6.56, 2.5, 42.02], [-4.38, 3.87, 42.02], [-4.38, 5.31, 39.93], [-6.56, 1.06, 39.93], [-6.56, 2.5, 37.84], [-4.38, 3.87, 37.84], [-4.38, 5.3, 35.74], [-6.55, 1.07, 35.73], [-6.59, 2.5, 33.61], [-4.38, 3.84, 33.63], [-4.38, 0.03, 31.85], [-6.59, 1.22, 31.43], [-0.03, 0.1, 52.12], [-2.21, 1.27, 52.74], [-2.2, 2.51, 50.48], [-0.03, 3.87, 50.4], [-0.03, 5.32, 48.28], [-2.21, 1.09, 48.33], [-2.21, 2.5, 46.21], [-0.03, 3.87, 46.21], [-0.03, 5.31, 44.12], [-2.21, 1.06, 44.12], [-2.21, 2.5, 42.02], [-0.03, 3.87, 42.02], [-0.03, 5.31, 39.93], [-2.21, 1.06, 39.93], [-2.21, 2.5, 37.84], [-0.03, 3.87, 37.84], [-0.03, 5.32, 35.74], [-2.21, 1.07, 35.74], [-2.18, 2.5, 33.61], [-0.03, 3.87, 33.64], [-0.03, 5.55, 31.73], [-2.17, 1.22, 31.44]], "largest_force_eV_per_A": 0.075}, "run_times": ["structure search with the learned potential PET-MAD and D3 (164 atoms): 404 s on 16 vCPUs (AMD EPYC).", "r²SCAN+rVV10 potentials and edges of a bulk crystal in our DFT code, 2 runs (2 to 10 atoms): 5 to 13 s each on 16 vCPUs (Intel Xeon).", "HSE06 band edges of a bulk crystal in our DFT code, 2 runs (2 to 10 atoms): 19 to 27 s each on 16 vCPUs (Intel Xeon).", "r²SCAN+rVV10 relaxation of a slab in our DFT code, 3 runs (44 to 164 atoms): 52 to 420 s each on 16 vCPUs (AMD EPYC).", "r²SCAN+rVV10 single point of a slab in our DFT code, 3 runs (44 to 164 atoms): 23 to 488 s each on 16 vCPUs (AMD EPYC)."]}